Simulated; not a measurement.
{"property": "segregation of a dopant, solute or vacancy to a planar fault", "host": "SiC", "host_structure": "6H", "fault": "single Shockley stacking fault (4,2) on (0 0 0 1)", "guest": "Al on a site of C, at a charge of −1", "series": ["Guests on sites of C at the single Shockley stacking fault (4,2) on (0 0 0 1) in 6H-SiC"], "definition": "A segregation energy is that of the cell with the guest at a site, less that with it at the reference, 13.5 Å from the fault's middle. A negative one means that the fault binds the guest. The fault's numbers are Zhdanov's, counted towards the Si face. The cell has a uniform background of opposite charge, and no free carriers. The record is for this charge alone, which needn't be the stable one. The fault is polar: in r²SCAN an electron's potential energy steps by +0 eV across it, as the height rises towards the cation face. So a negative guest lies 0.000 eV higher anywhere above the fault, until free carriers screen the step. Its energies are shifted to count from the crystal on the other side, with the repeated cell's own field taken out. Every method takes r²SCAN's step, so they agree more than they otherwise would. The perfect crystal has three unlike sites, of which two were tried far from the fault, and the reference is the lower, which is cubic. Far from the fault the hexagonal one lies 0.065 eV higher in r²SCAN, and that much of such a site's energy isn't the fault's doing.", "method": "r²SCAN, with plane waves and PAW, in a fixed periodic cell of 288 sites, in which the faults lie 30 Å apart and the guest 10.7 Å from its images. The learned potential PET-MAD, which knows no charge, relaxed 24 starts, with the guest or its neighbours pushed off each site. r²SCAN relaxed every atom, from each ideal site, shaken and without symmetry. The plane waves faded out smoothly about a cutoff of 390 eV, with Gaussian smearing of 0.01 eV, and energies are taken to zero width. The k-mesh was 2×2×1, shifted off Γ. The DFT code's search for lower electronic states ran on each final structure, and included magnetic ones. HSE06 and PBEsol repeated the main sites as single points on r²SCAN's structures, at 390 and 390 eV. The structures were scaled by 1.000 for PBEsol, which brings the pure host to that functional's own volume. There is no spin–orbit coupling, and no vibration or temperature. Neighbours are listed out to 2.30 Å, or to 1.22 times the nearest one's distance if that is more.", "known_errors": "No segregation energy has been checked against a measurement. Wider or longer cells moved ten guests' energies by 0.003 eV (3%) on average, and at most by 0.019. A search with about three times the starts, and harder shakes, changed one of 32 cases drawn at random by over 0.01 eV: an interstitial H, by 0.08. None of those guests had a lone pair.", "segregation_energy_on_the_site_nearest_the_fault's_middle_eV": {"r2SCAN": -0.049, "HSE06": -0.051, "PBEsol": -0.051}, "agreement": "The methods agree on the sign. They span 0.002, or 4% of their mean size.", "sites": [{"height_ang": 0.94, "segregation_energy_eV": {"r2SCAN": -0.049, "HSE06": -0.051, "PBEsol": -0.051}, "r2SCAN": {"without_the_guest": {"stacking": "cubic", "neighbours_ang": "4 Si at 1.886", "bader_charge_e": -2.89}, "neighbours_ang": "4 Si at 2.179", "move_off_the_site_ang": 0.03, "bader_charge_e": 2.06, "gap_on_a_mesh_that_misses_the_band_edges_eV": 1.02}}, {"height_ang": -1.58, "segregation_energy_eV": {"r2SCAN": 0.027, "HSE06": 0.015, "PBEsol": 0.03}, "r2SCAN": {"without_the_guest": {"stacking": "cubic", "neighbours_ang": "4 Si at 1.886", "bader_charge_e": -2.89}, "neighbours_ang": "3 Si at 2.177, 1 Si at 2.183", "move_off_the_site_ang": 0.01, "bader_charge_e": 2.06, "gap_on_a_mesh_that_misses_the_band_edges_eV": 1.01}}, {"height_ang": 3.46, "segregation_energy_eV": {"r2SCAN": 0.044}, "r2SCAN": {"without_the_guest": {"stacking": "hexagonal", "neighbours_ang": "3 Si at 1.884, 1 Si at 1.894", "bader_charge_e": -2.89}, "neighbours_ang": "3 Si at 2.175, 1 Si at 2.204", "move_off_the_site_ang": 0.01, "bader_charge_e": 2.05, "gap_on_a_mesh_that_misses_the_band_edges_eV": 0.94}}, {"height_ang": -4.09, "segregation_energy_eV": {"r2SCAN": 0.063}, "r2SCAN": {"without_the_guest": {"stacking": "cubic", "neighbours_ang": "4 Si at 1.886", "bader_charge_e": -2.89}, "neighbours_ang": "3 Si at 2.178, 1 Si at 2.183", "move_off_the_site_ang": 0.01, "bader_charge_e": 2.06, "gap_on_a_mesh_that_misses_the_band_edges_eV": 0.99}}, {"height_ang": 13.53, "role": "the reference", "stands_at_eV": 0.0, "r2SCAN": {"without_the_guest": {"stacking": "cubic", "neighbours_ang": "4 Si at 1.886", "bader_charge_e": -2.89}, "neighbours_ang": "4 Si at 2.179", "move_off_the_site_ang": 0.03, "bader_charge_e": 2.06, "gap_on_a_mesh_that_misses_the_band_edges_eV": 0.77}}, {"height_ang": -14.16, "segregation_energy_eV": {"r2SCAN": 0.065}, "r2SCAN": {"without_the_guest": {"stacking": "hexagonal", "neighbours_ang": "3 Si at 1.884, 1 Si at 1.894", "bader_charge_e": -2.89}, "neighbours_ang": "3 Si at 2.176, 1 Si at 2.206", "move_off_the_site_ang": 0.01, "bader_charge_e": 2.05, "gap_on_a_mesh_that_misses_the_band_edges_eV": 0.74}}], "clean_fault_r2SCAN": {"energy_mJ_per_m2": 2.3, "expansion_along_the_normal_ang": 0.0, "volume_for_each_site_ang3": 10.33}, "perfect_crystal_r2SCAN": {"space_group": "P6_3mc (186)", "unstrained_cell_to_which_the_indices_refer": {"a_ang": 3.079, "b_ang": 3.079, "c_ang": 15.107, "alpha": 90.0, "beta": 90.0, "gamma": 120.0}, "bulk_modulus_at_fixed_shape_and_sites_GPa": 227, "unstrained_gap_eV": 2.4}, "structures_r2SCAN": {"about": "The atoms are those nearest the guest, in Å from it, with z along the fault's normal.", "cell_ang": [[9.236, -5.332, 0.0], [0.0, 10.664, 0.0], [-1.539, -0.889, 30.214]], "at_a_height_of_0.94_ang": ["Al 0.000 0.000 0.000", "Si 0.000 0.000 -2.178", "Si 1.769 1.021 0.761", "Si 0.000 -2.042 0.761", "Si -1.769 1.021 0.761", "Si 0.000 0.000 3.156", "C -1.597 -0.922 -2.581", "C 1.597 -0.922 -2.581", "C 0.000 1.844 -2.581", "C 1.585 2.751 0.033", "C 3.175 -0.003 0.033", "C 1.590 -2.748 0.034", "C -3.175 -0.003 0.034", "C -1.585 2.751 0.034", "C -1.591 -2.748 0.034", "C 1.590 0.918 2.646", "C 0.000 -1.836 2.646", "C -1.590 0.918 2.646"], "at_the_reference": ["Al 0.000 0.000 0.000", "Si 0.000 0.000 -2.177", "Si -1.770 1.021 0.757", "Si 0.000 -2.043 0.756", "Si 1.770 1.022 0.756", "Si 0.000 0.000 3.152", "C -1.596 -0.921 -2.585", "C 0.000 1.842 -2.586", "C 1.585 2.751 0.028", "C 1.596 -0.921 -2.586", "C 3.175 -0.003 0.028", "C -1.590 -2.748 0.028", "C 1.590 -2.748 0.028", "C -3.175 -0.003 0.028", "C -1.585 2.751 0.028", "C -1.590 0.918 2.642", "C 0.000 -1.836 2.642", "C 1.590 0.918 2.642"]}, "run_times": ["r²SCAN relaxation of the perfect crystal, in the DFT code (12 atoms): 18 s on 8 vCPUs (AMD EPYC).", "r²SCAN relaxation of a fault, with single points of it and of the perfect crystal, in the DFT code, 2 runs (24 to 36 atoms): 71 to 81 s each on 16 vCPUs (AMD EPYC, Intel Xeon 6975P-C).", "a search of a guest's sites and forms on the learned potential PET-MAD (288 atoms): 225 s on 16 vCPUs (Intel Xeon).", "r²SCAN runs of the wide cell without a guest, in the DFT code, 2 runs (288 atoms): 26 to 174 s each on 16 vCPUs (AMD EPYC 9755, Intel Xeon Platinum 8488C).", "r²SCAN relaxation and single point of a guest at one site, in the DFT code, 6 runs (288 atoms): 243 to 817 s each on 16 vCPUs (AMD EPYC, Intel Xeon, Intel Xeon 6975P-C).", "HSE06 single points on r²SCAN's structures, in the DFT code (288 atoms): 41 s on one H100.", "PBEsol search for the perfect crystal's volume, in the DFT code (12 atoms): 4 s on 8 vCPUs (AMD EPYC).", "PBEsol single points on r²SCAN's structures, in the DFT code, 3 runs (288 atoms): 121 to 178 s each on 16 vCPUs (AMD EPYC, Intel Xeon)."]}